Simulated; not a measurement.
{"formula": "Ag6TaNbTe8", "space_group": "P-4m2", "property": "effective masses", "method": {"name": "r²SCAN+rVV10 without spin–orbit coupling or phonons, as the bare bands' conductivity masses, averaged over each edge's carriers at 300 K", "program": "The DFT code and BoltzTraP2 26.3.1", "known_error": "In our tests against HSE06 with spin–orbit coupling, r²SCAN's mean masses were 8% off for the electrons of 12 semiconductors and 13% off for the holes of nine, which were mostly too light."}, "notes": ["A carrier's mass is the harmonic mean over directions.", "The distance to the next band is the least at one k-point, among the states within 0.1 eV of the edge.", "Spin–orbit coupling on its heavy atoms can change the masses markedly.", "Spin–orbit coupling splits a degenerate valence top, and can make the holes' density-of-states mass lighter.", "The calculated cell is nearly 8 copies of a smaller one. That folds the bands, so the next band can be the same one, brought from another wavevector.", "The remaining notes are on the crystal's structure and ground state.", "r²SCAN+rVV10 puts Cu's and Ag's filled d levels too high, so such a compound's gap is typically 0.6 to 1.1 eV too narrow, and can close."], "values": {"electron_mass_mₑ": 1.2, "electron_masses_by_direction_mₑ": {"in the ab plane": 1.2, "along c": 1.2}, "electron_density_of_states_mass_mₑ": 1.2, "effective_density_of_conduction_states_at_300_K_per_cm3": 3.4e+19, "distance_to_the_next_conduction_band_eV": 0.07, "hole_mass_mₑ": 0.58, "hole_masses_by_direction_mₑ": {"in the ab plane": 0.59, "along c": 0.57}, "hole_density_of_states_mass_mₑ": 1.4, "effective_density_of_valence_states_at_300_K_per_cm3": 4e+19, "distance_to_the_next_valence_band_eV": 0.0}, "structure": {"cell": {"a": 8.978, "c": 6.342}, "sites": [["Ag", "1a", 0, 0, 0], ["Ag", "1b", 0.5, 0.5, 0], ["Ag", "4i", 0.2494, 0.2494, 0.5], ["Ta", "1c", 0.5, 0.5, 0.5], ["Nb", "1d", 0, 0, 0.5], ["Te", "4j", 0.2461, 0, 0.2536], ["Te", "4k", 0.2545, 0.5, 0.2548]], "relaxed_in": "r²SCAN+rVV10", "starting_structure": "a guess, made by putting other elements into another crystal's structure, and relaxing or resizing it with learned potentials"}, "ground_state": {"method": "r²SCAN+rVV10", "program": "dft", "energy_above_hull_meV_per_atom": 6, "magnetic_order": "none"}, "notes_on_the_results": {"notes": ["Three bands meet at the valence top, to within 5 meV."]}, "run_times": {"this_property": ["r²SCAN+rVV10 single point with band energies, 6 runs (16 atoms, 24 k-points): from 14 s (bands at 24 k-points) to 94 s (bands at 320 k-points) on 16 vCPUs (AMD EPYC), summing to 5.3 min.", "BoltzTraP2, band interpolation and Boltzmann transport (16 atoms, 7 bands, 443 irreducible k-points): 14 s on 4 vCPUs (Intel Xeon).", "Together these used 86 vCPU-minutes."]}}